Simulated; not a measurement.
{"series": "On the (110) face of a rutile dioxide, NbF₅ hands one F to a metal atom, while the rest of it bonds to an O atom", "what_changes": "the compound", "about": "These values are gathered from the members' own records, and the series may have further members that aren't given here. A pair of members is compared in the methods that have both. The methods disagree on it if two put it in opposite orders, each by more than any stated margin, and it's otherwise too close to tell if one is within that margin. Signs are counted likewise. A percentage is null where the mean size is within the margin. Agreement between methods doesn't show that they're right.", "quantities": [{"quantity": "the adsorption energy, in eV", "methods_and_checks": ["A model of a step in thermal atomic layer etching. Materials and reagents are varied systematically, so this pair needn't be a known or workable etch. A star marks what is bound to the surface. Each gas is the one written molecule, though some would condense or form dimers, as those of Al and Ga do strongly. Plane-wave PAW DFT on slabs in the DFT code, with no zero-point terms. A learned potential proposed the structures, r²SCAN+rVV10 converged them, and any other method is a single point on those. This sort of step hasn't been checked against measurements on surfaces. RPBE has no dispersion term, so can put a state that dispersion binds, as it does a large adsorbed molecule, far too high. The methods' agreement is therefore also counted without it. A search with twice the effort and another seed led DFT to a highest saddle or a product over 0.1 eV lower in 8 of 28 repeated cases (by up to 1.19 eV), and to another sort of outcome in 3. On bare oxides alone, it found a lower one in 4 of 7. Products in which the halogen has also taken the site of one of the surface's O weren't sought, so the series leave out the few that turned up. "], "members": [{"member": "SnO₂", "note": "O* + NbF₅ → O–NbF₄* + F*. The gas is bound as an adduct, by its Nb to the surface's O. A ligand has all but passed to the surface. The ligand lands beside the reacting atom. Its own record lists a doubt.", "r²SCAN+rVV10": -2.58, "HSE06-D3(BJ)": -2.35, "rev-vdW-DF2": -1.87, "RPBE": -0.5, "ωB97M-V": -2.63}, {"member": "TiO₂", "note": "O* + NbF₅ → O–NbF₄* + F*. The gas is bound as an adduct, by its Nb to the surface's O. Its own record lists a doubt.", "r²SCAN+rVV10": -2.08, "HSE06-D3(BJ)": -1.96, "rev-vdW-DF2": -1.54, "RPBE": 0.04, "ωB97M-V": -2.04}], "agreement": {"margin": 0.03, "all methods but RPBE": {"on_each_member's_sign": {"agree": 2, "disagree": 0}, "on_each_pair's_order": {"agree": 1, "disagree": 0}}, "all methods": {"on_each_member's_sign": {"agree": 1, "disagree": 1}, "on_each_pair's_order": {"agree": 1, "disagree": 0}}, "HSE06-D3(BJ) against r²SCAN+rVV10": {"on_each_member's_sign": {"agree": 2, "disagree": 0}, "on_each_pair's_order": {"agree": 1, "disagree": 0}, "mean_difference": 0.175, "mean_absolute_difference_as_percent_of_the_mean_size": 7.5, "mean_absolute_difference_in_changes_between_members_as_percent_of_their_mean_size": 22.0}, "rev-vdW-DF2 against r²SCAN+rVV10": {"on_each_member's_sign": {"agree": 2, "disagree": 0}, "on_each_pair's_order": {"agree": 1, "disagree": 0}, "mean_difference": 0.625, "mean_absolute_difference_as_percent_of_the_mean_size": 26.8, "mean_absolute_difference_in_changes_between_members_as_percent_of_their_mean_size": 34.0}, "ωB97M-V against r²SCAN+rVV10": {"on_each_member's_sign": {"agree": 2, "disagree": 0}, "on_each_pair's_order": {"agree": 1, "disagree": 0}, "mean_difference": -0.005, "mean_absolute_difference_as_percent_of_the_mean_size": 1.9, "mean_absolute_difference_in_changes_between_members_as_percent_of_their_mean_size": 18.0}, "RPBE against r²SCAN+rVV10": {"on_each_member's_sign": {"agree": 1, "disagree": 1}, "on_each_pair's_order": {"agree": 1, "disagree": 0}, "mean_difference": 2.1, "mean_absolute_difference_as_percent_of_the_mean_size": 90.1, "mean_absolute_difference_in_changes_between_members_as_percent_of_their_mean_size": 8.0}}}, {"quantity": "the reaction energy, in eV", "methods_and_checks": ["A model of a step in thermal atomic layer etching. Materials and reagents are varied systematically, so this pair needn't be a known or workable etch. A star marks what is bound to the surface. Each gas is the one written molecule, though some would condense or form dimers, as those of Al and Ga do strongly. Plane-wave PAW DFT on slabs in the DFT code, with no zero-point terms. A learned potential proposed the structures, r²SCAN+rVV10 converged them, and any other method is a single point on those. This sort of step hasn't been checked against measurements on surfaces. RPBE has no dispersion term, so can put a state that dispersion binds, as it does a large adsorbed molecule, far too high. The methods' agreement is therefore also counted without it. A search with twice the effort and another seed led DFT to a highest saddle or a product over 0.1 eV lower in 8 of 28 repeated cases (by up to 1.19 eV), and to another sort of outcome in 3. On bare oxides alone, it found a lower one in 4 of 7. Products in which the halogen has also taken the site of one of the surface's O weren't sought, so the series leave out the few that turned up. "], "members": [{"member": "SnO₂", "note": "O* + NbF₅ → O–NbF₄* + F*. The ligand lands beside the reacting atom. Its own record lists a doubt.", "r²SCAN+rVV10": -3.1, "HSE06-D3(BJ)": -2.91, "rev-vdW-DF2": -2.25, "RPBE": -0.73, "ωB97M-V": -3.13}, {"member": "TiO₂", "note": "O* + NbF₅ → O–NbF₄* + F*. It's to the lowest product that was found, and not the path's own. Its own record lists a doubt.", "r²SCAN+rVV10": -2.94, "HSE06-D3(BJ)": -2.89, "rev-vdW-DF2": -2.34, "RPBE": -0.64, "ωB97M-V": -2.93}], "agreement": {"margin": 0.03, "all methods but RPBE": {"on_each_member's_sign": {"agree": 2, "disagree": 0}, "on_each_pair's_order": {"agree": 0, "disagree": 1}}, "all methods": {"on_each_member's_sign": {"agree": 2, "disagree": 0}, "on_each_pair's_order": {"agree": 0, "disagree": 1}}, "HSE06-D3(BJ) against r²SCAN+rVV10": {"on_each_member's_sign": {"agree": 2, "disagree": 0}, "on_each_pair's_order": {"agree": 0, "disagree": 0, "too_close_to_tell": 1}, "mean_difference": 0.12, "mean_absolute_difference_as_percent_of_the_mean_size": 4.0, "mean_absolute_difference_in_changes_between_members_as_percent_of_their_mean_size": 87.5}, "rev-vdW-DF2 against r²SCAN+rVV10": {"on_each_member's_sign": {"agree": 2, "disagree": 0}, "on_each_pair's_order": {"agree": 0, "disagree": 1}, "mean_difference": 0.725, "mean_absolute_difference_as_percent_of_the_mean_size": 24.0, "mean_absolute_difference_in_changes_between_members_as_percent_of_their_mean_size": 156.2}, "ωB97M-V against r²SCAN+rVV10": {"on_each_member's_sign": {"agree": 2, "disagree": 0}, "on_each_pair's_order": {"agree": 1, "disagree": 0}, "mean_difference": -0.01, "mean_absolute_difference_as_percent_of_the_mean_size": 0.7, "mean_absolute_difference_in_changes_between_members_as_percent_of_their_mean_size": 25.0}, "RPBE against r²SCAN+rVV10": {"on_each_member's_sign": {"agree": 2, "disagree": 0}, "on_each_pair's_order": {"agree": 1, "disagree": 0}, "mean_difference": 2.33, "mean_absolute_difference_as_percent_of_the_mean_size": 77.3, "mean_absolute_difference_in_changes_between_members_as_percent_of_their_mean_size": 43.8}}}]}